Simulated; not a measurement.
{"material": "P-3m1 Pr₂O₃(01-11) on I4₁22 CdAs₂(100)", "family": "junctions of semiconductors and insulators", "design": {"substrate": "CdAs2", "film": "Pr2O3", "fit": 1}, "method": "One abrupt interface between two stoichiometric slabs in vacuum, at 0 K, with the film strained to the substrate. Indices are on the axes of each space group's standard setting. Each crystal was relaxed beforehand in r²SCAN+rVV10 in VASP. The learned potential PET-MAD ranked its faces and endings, and with D3 chose the arrangement, and but for magnetic metals and some other magnets set the film's thinning and inner displacements and each slab's far face, which DFT holds as they are. r²SCAN+rVV10 in our DFT code (PAW, 480 eV, dipole correction) relaxed up to 6 Å on each side of the interface, and the same atoms of each slab alone, for up to three pairs of endings. The values are those of the pair with the highest work of separation less the cost of its two cuts, which is the potential's less what the bare slabs gain in DFT. Band edges are those of the unstrained bulk crystals in HSE06, plus any spin–orbit shift from r²SCAN in VASP, lined up by the atoms' potentials in each slab's middle, and followed to the interface along any field there.", "check_against_measurements": {"summary": "The valence offsets were compared with published measurements on 103 pairs, whatever face was measured, and the conduction offsets on 40, many of them derived from measured gaps. They were 0.91 and 0.93 eV off (root mean square). Half of the valence offsets were within 0.38 eV, but 19 missed by over 1 eV, and the worst by 3.9 eV. Sorted afterwards, those with a face that is said to be made neutral by a partly filled plane, or with a warning of a field, did no better than predicting no change, and those with a gap of over 6 eV were about 1.2 eV off. The work and the dipole are unchecked. About a fifth of the library was added after this comparison: most of its magnets, ordered alloys and semimetals, every crystal of over 24 atoms, and those with Pr, Nd or a noble gas.", "properties": {"valence offset": {"bar": "missed, with a mean error in a change of 0.92 eV, against a bar of 0.35 and 1.76 for predicting no change", "least_change_taken_as_resolved": "0.95 eV"}, "conduction offset": {"bar": "missed, with a mean error in a change of 0.70 eV, against a bar of 0.35 and 1.42 for predicting no change", "least_change_taken_as_resolved": "0.95 eV"}}}, "known_limit": "Our DFT code often warns that a k-mesh, which is shifted off Γ, lacks the crystal's symmetry. For 107 bulk crystals with that warning, the HSE06 gaps were within 0.1 eV of VASP's. Its effect on the slabs is untested.", "warnings": ["The 4f electrons of Pr are held in the core, as for a trivalent atom, by pslibrary's PAW files with an added f projector that was set by agreement with VASP.", "In real Pr₂O₃, 4f levels can lie inside this gap, which may then be narrower by over 1 eV, with a higher valence edge, and neither code has them.", "Nothing tests how far the two crystals would react in time, or whether this interface could be grown. Other faces, endings or oxygen contents can give very different values."], "caution": "Some of these results are doubtful; see the notes after them.", "substrate": {"formula": "CdAs2", "space_group": "I4_122", "lattice_lengths_A": [7.997, 7.997, 4.701], "face": "(100)", "cells_in_the_ending": 1, "outer_planes_before_relaxing": "Cd, As at 0.5 Å, As₂ at 2.0 Å (the cut goes through a plane of Cd₂, and leaves it partly filled, with Cd)", "on_the_relaxed_bare_face": "each element's outermost atom lies at a depth of 0.0 Å for Cd and 0.4 Å for As", "hse06_gap_eV": 0.91, "r2scan_rvv10_gap_without_spin_orbit_coupling_eV": 0.6, "spin_orbit_coupling_included": true, "bare_ionisation_energy_eV": 4.87, "bare_electron_affinity_eV": 3.96}, "film": {"formula": "Pr2O3", "space_group": "P-3m1", "lattice_lengths_A": [3.882, 3.882, 6.031], "face": "(01-11)", "cells_in_the_ending": 1, "outer_planes_before_relaxing": "O, PrO at 0.8 Å, Pr at 1.2 Å, O at 1.8 Å", "on_the_relaxed_bare_face": "each element's outermost atom lies at a depth of 0.0 Å for O and 0.6 Å for Pr", "note": "The lattice lengths are the unstrained crystal's, and the bare levels the strained film's.", "hse06_gap_eV": 5.2, "r2scan_rvv10_gap_without_spin_orbit_coupling_eV": 4.14, "spin_orbit_coupling_included": true, "bare_ionisation_energy_eV": 6.06, "bare_electron_affinity_eV": 0.86}, "fit": "4 cells of Pr₂O₃(01-11) on 3 of CdAs₂(100), with [2-1-10] along [010], in 112.8 Å² and 248 atoms; the film is strained by +3.0% and +2.1% in the plane and −2.7% along its normal", "values": {"valence_offset_eV": -2.68, "conduction_offset_eV": 1.61, "work_of_separation_J_per_m2": 0.65, "shortest_distance_across_A": 2.19, "interface_dipole_eV": -1.49, "alignment": "straddling (type I), with the lower conduction edge in CdAs₂ and the higher valence edge in CdAs₂"}, "standard_errors": {}, "definitions": {"valence_offset_eV": "The film's valence edge less the substrate's.", "conduction_offset_eV": "The film's conduction edge less the substrate's.", "work_of_separation_J_per_m2": "The energy to part the interface into two relaxed slabs, with the film still strained.", "shortest_distance_across_A": "The shortest distance between an atom of the substrate and one of the film.", "interface_dipole_eV": "How far joining raises the film's levels against the substrate's, from where a common vacuum level puts them."}, "search": ["the learned potential PET-MAD, with D3's dispersion, relaxed 32 placings, and has a work of separation of 0.62 J/m² for this one", "CdAs₂ ends, before relaxing and in one cell of its face, in Cd, As at 0.5 Å, As₂ at 2.0 Å (the cut goes through a plane of Cd₂, and leaves it partly filled, with Cd)", "Pr₂O₃ ends, before relaxing and in one cell of its face, in O, PrO at 0.8 Å, Pr at 1.2 Å, O at 1.8 Å", "the potential has no spin, and was given La in place of Pr"], "other_endings": [], "bonding": "shortest distance across 2.19 Å (O–Cd, the film's atom first); contacts within 1.17 times their covalent radii and 0.7 Å of both atoms' shortest: O–Cd 2.7 per nm² at 2.19–2.25 Å, Pr–As 4.4 per nm² at 3.05–3.64 Å", "structure": {"cell_A": [[0.0, 7.997, 0.0], [-14.103, 0.0, 0.0], [0.0, 0.0, 57.6]], "symbols": "Cd As As As As Cd Cd As As As As Cd Cd As As As As Cd Cd As As As As Cd Cd As As As As Cd Cd As As As As Cd Cd As As As As Cd Cd As As As As Cd Cd As As As As Cd Cd As As As As Cd Cd As As As As Cd Cd As As As As Cd Cd As As As As Cd Cd As As As As Cd Cd As As As As Cd Cd As As As As Cd Cd As As As As Cd Cd As As As As Cd O Pr O Pr O O Pr O Pr O O Pr O Pr O O Pr O Pr O O Pr O Pr O O Pr O Pr O O Pr O Pr O O Pr O Pr O O Pr O Pr O O Pr O Pr O O Pr O Pr O O Pr O Pr O O Pr O Pr O O Pr O Pr O O Pr O Pr O O Pr O Pr O O Pr O Pr O O Pr O Pr O O Pr O Pr O O Pr O Pr O O Pr O Pr O O Pr O Pr O O Pr O Pr O O Pr O Pr O O Pr O Pr O O Pr O Pr O O Pr O Pr O O Pr O Pr O", "substrate_atoms": 108, "positions_from_the_learned_potential_A": [[-4.62, 0.51, 6.7], [-7.41, 2.21, 6.79], [-8.81, 3.61, 8.22], [-6.55, 0.55, 8.4], [-5.24, 2.1, 9.79], [-7.1, 4.06, 10.21], [-8.31, 0.09, 10.48], [-5.29, 5.99, 10.84], [-6.46, 7.51, 12.33], [-8.81, 4.48, 12.33], [-7.64, 6.0, 13.85], [-4.7, 0.0, 14.33], [-5.88, 4.0, 14.33], [-7.64, 2.0, 14.82], [-8.81, 3.51, 16.33], [-6.46, 0.48, 16.33], [-5.29, 2.0, 17.85], [-7.05, 4.0, 18.33], [-8.23, 0.0, 18.33], [-5.29, 6.0, 18.82], [-6.46, 7.51, 20.33], [-8.81, 4.48, 20.33], [-7.64, 6.0, 21.85], [-4.7, 0.0, 22.33], [-5.88, 4.0, 22.33], [-7.64, 2.0, 22.81], [-8.81, 3.51, 24.33], [-6.46, 0.48, 24.33], [-5.29, 2.0, 25.83], [-7.02, 4.1, 26.25], [-8.1, 0.08, 26.5], [-5.39, 6.1, 26.99], [-6.51, 7.59, 28.6], [-8.87, 4.37, 28.39], [-7.69, 5.95, 29.95], [-6.3, 3.58, 29.6], [-14.02, 0.51, 6.7], [-2.71, 2.21, 6.79], [-4.11, 3.61, 8.22], [-1.85, 0.55, 8.4], [-0.54, 2.1, 9.79], [-2.4, 4.06, 10.21], [-3.61, 0.09, 10.48], [-0.59, 5.99, 10.84], [-1.76, 7.51, 12.33], [-4.11, 4.48, 12.33], [-2.94, 6.0, 13.85], [-0.0, 0.0, 14.33], [-1.18, 4.0, 14.33], [-2.94, 2.0, 14.82], [-4.11, 3.51, 16.33], [-1.76, 0.48, 16.33], [-0.59, 2.0, 17.85], [-2.35, 4.0, 18.33], [-3.53, 0.0, 18.33], [-0.59, 6.0, 18.82], [-1.76, 7.51, 20.33], [-4.11, 4.48, 20.33], [-2.94, 6.0, 21.85], [-0.0, 0.0, 22.33], [-1.18, 4.0, 22.33], [-2.94, 2.0, 22.81], [-4.11, 3.51, 24.33], [-1.76, 0.48, 24.33], [-0.6, 2.02, 25.83], [-2.32, 4.08, 26.25], [-3.48, 0.04, 26.51], [-0.71, 6.11, 26.93], [-1.89, 7.49, 28.61], [-4.18, 4.42, 28.28], [-3.2, 5.88, 29.95], [-0.91, 4.69, 30.07], [-9.32, 0.51, 6.7], [-12.11, 2.21, 6.79], [-13.51, 3.61, 8.22], [-11.25, 0.55, 8.4], [-9.94, 2.1, 9.79], [-11.8, 4.06, 10.21], [-13.01, 0.09, 10.48], [-10.0, 5.99, 10.84], [-11.16, 7.51, 12.33], [-13.51, 4.48, 12.33], [-12.34, 6.0, 13.85], [-9.4, 0.0, 14.33], [-10.58, 4.0, 14.33], [-12.34, 2.0, 14.82], [-13.51, 3.51, 16.33], [-11.16, 0.48, 16.33], [-9.99, 2.0, 17.85], [-11.75, 4.0, 18.33], [-12.93, 0.0, 18.33], [-9.99, 6.0, 18.82], [-11.16, 7.51, 20.33], [-13.51, 4.48, 20.33], [-12.34, 6.0, 21.85], [-9.4, 0.0, 22.33], [-10.58, 4.0, 22.33], [-12.34, 2.0, 22.81], [-13.51, 3.51, 24.33], [-11.16, 0.48, 24.33], [-9.96, 1.98, 25.82], [-11.61, 4.08, 26.13], [-12.96, 0.01, 26.32], [-9.83, 5.97, 26.73], [-10.97, 7.69, 28.04], [-13.3, 4.62, 28.19], [-12.33, 6.43, 29.5], [-10.36, 5.13, 30.51], [-11.77, 1.09, 50.9], [-12.86, 7.08, 50.37], [-0.86, 1.1, 49.91], [-2.64, 7.09, 49.77], [-10.8, 7.08, 49.18], [-13.39, 7.09, 48.11], [-0.43, 1.09, 47.52], [-2.36, 7.09, 47.29], [-11.29, 7.08, 46.9], [-12.39, 1.08, 46.31], [-0.98, 1.08, 45.17], [-2.1, 7.14, 44.58], [-11.05, 7.07, 44.3], [-12.94, 1.01, 44.03], [-14.06, 7.06, 43.44], [-2.65, 7.08, 42.31], [-10.82, 7.14, 41.72], [-12.72, 1.08, 41.45], [-0.51, 7.01, 41.17], [-1.63, 1.07, 40.58], [-11.37, 7.08, 39.46], [-12.49, 1.14, 38.86], [-0.29, 7.07, 38.59], [-2.18, 1.01, 38.32], [-3.3, 7.06, 37.72], [-13.02, 1.04, 36.56], [-0.01, 7.05, 36.0], [-1.92, 1.04, 35.64], [-10.88, 1.05, 35.37], [-11.97, 7.0, 34.73], [-0.56, 7.01, 33.74], [-1.68, 1.05, 33.13], [-3.5, 3.03, 33.01], [-12.69, 7.06, 32.5], [-13.67, 1.04, 32.06], [-4.72, 7.08, 50.9], [-5.81, 5.08, 50.37], [-7.91, 7.1, 49.91], [-9.69, 5.09, 49.77], [-3.75, 5.08, 49.18], [-6.34, 5.09, 48.11], [-7.48, 7.09, 47.52], [-9.41, 5.09, 47.29], [-4.24, 5.08, 46.9], [-5.34, 7.08, 46.31], [-8.03, 7.08, 45.17], [-9.15, 5.14, 44.58], [-3.99, 5.08, 44.3], [-5.89, 7.01, 44.03], [-7.01, 5.06, 43.44], [-9.7, 5.08, 42.31], [-3.77, 5.14, 41.72], [-5.67, 7.07, 41.45], [-7.56, 5.01, 41.17], [-8.68, 7.06, 40.58], [-4.32, 5.08, 39.46], [-5.44, 7.14, 38.86], [-7.34, 5.08, 38.59], [-9.24, 7.01, 38.32], [-10.36, 5.06, 37.72], [-6.01, 7.08, 36.57], [-7.09, 5.09, 35.94], [-8.92, 7.07, 35.54], [-3.86, 7.1, 35.42], [-4.97, 5.08, 34.75], [-7.61, 5.0, 33.62], [-8.56, 7.15, 33.1], [-10.42, 1.17, 32.99], [-5.48, 5.08, 32.49], [-6.43, 7.11, 32.24], [-11.77, 5.08, 50.9], [-12.86, 3.09, 50.37], [-0.86, 5.1, 49.91], [-2.64, 3.09, 49.77], [-10.8, 3.09, 49.18], [-13.39, 3.09, 48.11], [-0.43, 5.09, 47.52], [-2.36, 3.09, 47.29], [-11.29, 3.08, 46.9], [-12.39, 5.08, 46.31], [-0.98, 5.08, 45.17], [-2.1, 3.14, 44.58], [-11.05, 3.08, 44.3], [-12.94, 5.01, 44.03], [-14.06, 3.07, 43.44], [-2.65, 3.08, 42.31], [-10.82, 3.14, 41.72], [-12.72, 5.08, 41.45], [-0.51, 3.01, 41.17], [-1.63, 5.06, 40.58], [-11.37, 3.08, 39.46], [-12.49, 5.14, 38.86], [-0.29, 3.08, 38.59], [-2.18, 5.01, 38.32], [-3.3, 3.07, 37.72], [-12.99, 5.06, 36.57], [-0.05, 3.05, 36.01], [-1.91, 5.04, 35.66], [-10.88, 5.0, 35.39], [-12.06, 3.06, 34.79], [-0.58, 3.07, 33.75], [-1.77, 5.04, 33.23], [-3.41, 7.26, 33.09], [-12.6, 3.0, 32.55], [-13.86, 4.97, 31.93], [-4.72, 3.09, 50.9], [-5.81, 1.09, 50.37], [-7.91, 3.1, 49.91], [-9.69, 1.09, 49.77], [-3.75, 1.09, 49.18], [-6.34, 1.09, 48.11], [-7.48, 3.09, 47.52], [-9.41, 1.1, 47.29], [-4.24, 1.08, 46.9], [-5.34, 3.08, 46.31], [-8.03, 3.08, 45.17], [-9.15, 1.14, 44.58], [-3.99, 1.08, 44.3], [-5.89, 3.01, 44.03], [-7.01, 1.07, 43.44], [-9.7, 1.08, 42.31], [-3.77, 1.14, 41.72], [-5.67, 3.08, 41.45], [-7.56, 1.01, 41.17], [-8.68, 3.07, 40.58], [-4.32, 1.08, 39.46], [-5.44, 3.14, 38.86], [-7.34, 1.08, 38.59], [-9.24, 3.01, 38.32], [-10.36, 1.07, 37.72], [-6.01, 3.1, 36.58], [-7.09, 1.1, 35.98], [-9.03, 3.08, 35.58], [-3.86, 3.07, 35.42], [-5.0, 1.1, 34.83], [-7.51, 1.14, 33.67], [-8.71, 3.01, 33.01], [-10.56, 4.72, 32.68], [-5.35, 1.07, 32.51], [-6.56, 2.99, 31.68]], "relaxed_positions_A": [[-4.62, 0.51, 6.7], [-7.41, 2.21, 6.79], [-8.81, 3.61, 8.22], [-6.55, 0.55, 8.4], [-5.24, 2.1, 9.79], [-7.1, 4.06, 10.21], [-8.31, 0.09, 10.48], [-5.29, 5.99, 10.84], [-6.46, 7.51, 12.33], [-8.81, 4.48, 12.33], [-7.64, 6.0, 13.85], [-4.7, 0.0, 14.33], [-5.88, 4.0, 14.33], [-7.64, 2.0, 14.82], [-8.81, 3.51, 16.33], [-6.46, 0.48, 16.33], [-5.29, 2.0, 17.85], [-7.05, 4.0, 18.33], [-8.23, 0.0, 18.33], [-5.29, 6.0, 18.82], [-6.46, 7.51, 20.33], [-8.81, 4.48, 20.33], [-7.64, 6.0, 21.85], [-4.7, 0.0, 22.33], [-5.88, 4.0, 22.33], [-7.64, 2.0, 22.81], [-8.81, 3.51, 24.33], [-6.46, 0.48, 24.33], [-5.29, 2.0, 25.85], [-7.05, 4.12, 26.23], [-8.09, 0.07, 26.51], [-5.38, 6.07, 26.98], [-6.47, 7.58, 28.59], [-8.88, 4.41, 28.35], [-7.73, 5.96, 29.93], [-6.31, 3.62, 29.61], [-14.02, 0.51, 6.7], [-2.71, 2.21, 6.79], [-4.11, 3.61, 8.22], [-1.85, 0.55, 8.4], [-0.54, 2.1, 9.79], [-2.4, 4.06, 10.21], [-3.61, 0.09, 10.48], [-0.59, 5.99, 10.84], [-1.76, 7.51, 12.33], [-4.11, 4.48, 12.33], [-2.94, 6.0, 13.85], [0.0, 0.0, 14.33], [-1.18, 4.0, 14.33], [-2.94, 2.0, 14.82], [-4.11, 3.51, 16.33], [-1.76, 0.48, 16.33], [-0.59, 2.0, 17.85], [-2.35, 4.0, 18.33], [-3.53, 0.0, 18.33], [-0.59, 6.0, 18.82], [-1.76, 7.51, 20.33], [-4.11, 4.48, 20.33], [-2.94, 6.0, 21.85], [0.0, 0.0, 22.33], [-1.18, 4.0, 22.33], [-2.94, 2.0, 22.81], [-4.11, 3.51, 24.33], [-1.76, 0.48, 24.33], [-0.6, 2.01, 25.85], [-2.32, 4.07, 26.23], [-3.5, 0.05, 26.51], [-0.7, 6.09, 26.91], [-1.89, 7.47, 28.6], [-4.16, 4.36, 28.29], [-3.22, 5.87, 29.96], [-0.92, 4.68, 30.06], [-9.32, 0.51, 6.7], [-12.11, 2.21, 6.79], [-13.51, 3.61, 8.22], [-11.25, 0.55, 8.4], [-9.94, 2.1, 9.79], [-11.8, 4.06, 10.21], [-13.01, 0.09, 10.48], [-10.0, 5.99, 10.84], [-11.16, 7.51, 12.33], [-13.51, 4.48, 12.33], [-12.34, 6.0, 13.85], [-9.4, 0.0, 14.33], [-10.58, 4.0, 14.33], [-12.34, 2.0, 14.82], [-13.51, 3.51, 16.33], [-11.16, 0.48, 16.33], [-9.99, 2.0, 17.85], [-11.75, 4.0, 18.33], [-12.93, 0.0, 18.33], [-9.99, 6.0, 18.82], [-11.16, 7.51, 20.33], [-13.51, 4.48, 20.33], [-12.34, 6.0, 21.85], [-9.4, 0.0, 22.33], [-10.58, 4.0, 22.33], [-12.34, 2.0, 22.81], [-13.51, 3.51, 24.33], [-11.16, 0.48, 24.33], [-9.96, 1.98, 25.84], [-11.62, 4.1, 26.11], [-12.93, 0.05, 26.37], [-9.9, 6.03, 26.75], [-10.98, 7.74, 28.14], [-13.3, 4.58, 28.19], [-12.36, 6.39, 29.52], [-10.36, 5.1, 30.53], [-11.72, 1.1, 50.83], [-12.81, 7.1, 50.3], [-0.82, 1.11, 49.84], [-2.59, 7.1, 49.69], [-10.76, 7.1, 49.11], [-13.35, 7.1, 48.04], [-0.39, 1.1, 47.45], [-2.31, 7.11, 47.21], [-11.25, 7.1, 46.83], [-12.35, 1.1, 46.24], [-0.93, 1.1, 45.1], [-2.05, 7.15, 44.51], [-11.0, 7.09, 44.23], [-12.9, 1.03, 43.96], [-14.02, 7.08, 43.37], [-2.6, 7.1, 42.24], [-10.78, 7.15, 41.65], [-12.67, 1.09, 41.37], [-0.47, 7.03, 41.1], [-1.59, 1.08, 40.51], [-11.32, 7.1, 39.39], [-12.45, 1.16, 38.79], [-0.24, 7.09, 38.52], [-2.14, 1.03, 38.24], [-3.26, 7.08, 37.65], [-13.0, 1.05, 36.53], [0.03, 7.06, 35.94], [-1.86, 1.07, 35.64], [-10.87, 1.04, 35.33], [-11.96, 7.02, 34.69], [-0.59, 7.03, 33.72], [-1.67, 1.09, 33.16], [-3.43, 2.98, 33.01], [-12.72, 7.08, 32.47], [-13.66, 1.09, 32.06], [-4.67, 7.1, 50.83], [-5.76, 5.1, 50.3], [-7.87, 7.11, 49.84], [-9.64, 5.1, 49.69], [-3.71, 5.1, 49.11], [-6.3, 5.1, 48.04], [-7.44, 7.1, 47.45], [-9.37, 5.11, 47.21], [-4.2, 5.1, 46.83], [-5.3, 7.09, 46.24], [-7.98, 7.1, 45.1], [-9.1, 5.15, 44.51], [-3.95, 5.09, 44.23], [-5.85, 7.03, 43.96], [-6.97, 5.08, 43.37], [-9.65, 5.1, 42.24], [-3.73, 5.15, 41.65], [-5.62, 7.09, 41.37], [-7.52, 5.03, 41.1], [-8.64, 7.08, 40.51], [-4.27, 5.1, 39.39], [-5.4, 7.15, 38.79], [-7.29, 5.09, 38.52], [-9.19, 7.03, 38.24], [-10.31, 5.08, 37.65], [-6.0, 7.09, 36.54], [-7.06, 5.1, 35.89], [-8.93, 7.08, 35.55], [-3.86, 7.11, 35.38], [-4.93, 5.1, 34.7], [-7.62, 5.05, 33.61], [-8.58, 7.21, 33.06], [-10.32, 1.09, 32.98], [-5.53, 5.14, 32.46], [-6.44, 7.17, 32.19], [-11.72, 5.1, 50.83], [-12.81, 3.1, 50.3], [-0.82, 5.11, 49.84], [-2.59, 3.1, 49.69], [-10.76, 3.1, 49.11], [-13.35, 3.1, 48.04], [-0.39, 5.1, 47.45], [-2.31, 3.11, 47.21], [-11.25, 3.1, 46.83], [-12.35, 5.09, 46.24], [-0.93, 5.1, 45.1], [-2.05, 3.15, 44.51], [-11.0, 3.09, 44.23], [-12.9, 5.03, 43.96], [-14.02, 3.08, 43.37], [-2.6, 3.1, 42.24], [-10.78, 3.15, 41.65], [-12.67, 5.09, 41.37], [-0.47, 3.03, 41.1], [-1.59, 5.08, 40.51], [-11.32, 3.1, 39.39], [-12.45, 5.15, 38.79], [-0.24, 3.09, 38.52], [-2.14, 5.03, 38.24], [-3.26, 3.08, 37.65], [-12.99, 5.07, 36.53], [0.01, 3.06, 35.97], [-1.92, 5.07, 35.65], [-10.86, 5.02, 35.34], [-12.01, 3.05, 34.77], [-0.57, 3.13, 33.75], [-1.77, 5.06, 33.2], [-3.43, 7.36, 33.05], [-12.62, 3.07, 32.55], [-13.86, 5.0, 31.93], [-4.67, 3.1, 50.83], [-5.76, 1.1, 50.3], [-7.87, 3.11, 49.84], [-9.64, 1.1, 49.69], [-3.71, 1.1, 49.11], [-6.3, 1.1, 48.04], [-7.44, 3.1, 47.45], [-9.37, 1.11, 47.21], [-4.2, 1.1, 46.83], [-5.3, 3.09, 46.24], [-7.98, 3.1, 45.1], [-9.1, 1.16, 44.51], [-3.95, 1.09, 44.23], [-5.85, 3.03, 43.96], [-6.97, 1.08, 43.37], [-9.65, 1.1, 42.24], [-3.73, 1.16, 41.65], [-5.62, 3.09, 41.37], [-7.52, 1.03, 41.1], [-8.64, 3.08, 40.51], [-4.27, 1.1, 39.39], [-5.4, 3.15, 38.79], [-7.29, 1.09, 38.52], [-9.19, 3.03, 38.24], [-10.31, 1.08, 37.65], [-6.0, 3.14, 36.54], [-7.05, 1.11, 35.96], [-8.97, 3.1, 35.56], [-3.85, 3.11, 35.39], [-4.96, 1.13, 34.87], [-7.48, 1.17, 33.68], [-8.68, 3.02, 33.02], [-10.56, 4.71, 32.74], [-5.33, 1.12, 32.57], [-6.55, 3.03, 31.71]], "largest_force_eV_per_A": 0.023}, "notes_on_the_results": {"warnings": ["CdAs₂'s bare levels, and so the dipole, are those of its partly filled plane, and may be far from a real surface's. So may the line-up, where the crystals hardly bond.", "Alone, the slab of CdAs₂ has rearranged, moving an atom of Cd by 2.6 Å. Its bare levels are that slab's, and the work is measured against it."]}, "run_times": ["structure search with the learned potential PET-MAD and D3 (248 atoms): 563 s on 16 vCPUs (AMD EPYC).", "r²SCAN+rVV10 potentials and edges of a bulk crystal in our DFT code, 2 runs (5 to 6 atoms): 7 to 10 s each on 16 vCPUs (AMD EPYC, Intel Xeon).", "HSE06 band edges of a bulk crystal in our DFT code (6 atoms): 24 s on 16 vCPUs (AMD EPYC).", "HSE06 band edges of a bulk crystal in our DFT code (5 atoms): 28 s on 16 vCPUs (Intel Xeon).", "r²SCAN+rVV10 relaxation of a slab in our DFT code, 3 runs (108 to 248 atoms): 206 to 2,176 s each on 16 vCPUs (AMD EPYC, Intel Xeon).", "r²SCAN+rVV10 single point of a slab in our DFT code (248 atoms): 1,153 s on 60 vCPUs (AMD EPYC).", "r²SCAN+rVV10 single point of a slab in our DFT code, 2 runs (108 to 140 atoms): 192 to 256 s each on 16 vCPUs (AMD EPYC, Intel Xeon)."]}